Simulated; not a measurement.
{"step": "CH3CCH* → CH3CC* + H*", "face": "NbSi₂(10-12)", "method": "r²SCAN+rVV10 single points in two plane-wave PAW programs, our DFT code and VASP 6.6.1 (at 600 eV, mostly on its GW or hard potentials, with real-space projectors and from a rough start in RPBE), on a saddle and the minima on its two sides, as rev-vdW-DF2 made them from a learned potential's path. They share the slab of 87 atoms, the k-mesh and the smearing. Both values are without spin, so that they can be compared. rev-vdW-DF2 found no moment at the saddle, though r²SCAN may have a lower, magnetic state. The minima needn't be the lowest states of the reactants and products, and a star marks what is adsorbed. This tests the programs, and says nothing of the functional's own error.", "bonded": {"before": "C to 2 Nb; C to 1 Nb and 1 Si", "top": "C to 2 Nb and 1 Si; H to 1 Nb; C to 1 Nb and 1 Si", "after": "C to 2 Nb and 1 Si; H to 1 Nb and 1 Si; C to 1 Nb and 1 Si"}, "top_above_the_minimum_before_it_eV": {"our DFT code": 0.956, "VASP": 0.956, "difference": "0.000 eV, 0.0% of their mean size"}, "top_above_the_minimum_after_it_eV": {"our DFT code": 0.49, "VASP": 0.492, "difference": "0.002 eV, 0.4% of their mean size"}, "run_times": ["r²SCAN+rVV10 single point on a slab in our DFT code, with a search for lower electronic states, 3 runs (94 atoms): 145 to 453 s each on 16 vCPUs (AMD EPYC, Intel Xeon)."]}